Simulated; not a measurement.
{"series": "Ordered monolayers: R = biphenyl-4-yl; bare Cu(100); 3.94 molecules per nm²", "what_changes": "the head", "about": "These values are gathered from the members' own records, and the series may have further members that aren't given here. A pair of members is compared in the methods that have both. The methods disagree on it if two put it in opposite orders, each by more than any stated margin, and it's otherwise too close to tell if one is within that margin. Signs are counted likewise. A percentage is null where the mean size is within the margin. Agreement between methods doesn't show that they're right.", "quantities": [{"quantity": "the energy of the equation, per molecule, in eV", "methods_and_checks": ["Plane-wave PAW DFT in VASP 6.6.1, at 0 K with no vibrations. rev-vdW-DF2 relaxed the structures, and r²SCAN+rVV10, optB88-vdW and BEEF-vdW are single points on those. These calculations missed our marks against measured monolayers, as their changes of work function are off by 69 to 87%, mostly too negative, and their energies are unchecked. A second, harder search of 55 random layers found a packing over 0.1 eV lower for 3 of them, by up to 0.3 eV (16%). It moved their changes of work function, which depend strongly on the packing, by about 0.14 eV (12%) on average, and by up to 1.6 eV."], "members": [{"member": "R–COOH → RCOO* + ½ H₂", "rev-vdW-DF2": -1.6, "r²SCAN+rVV10": -1.9, "optB88-vdW": -1.94, "BEEF-vdW": -1.28}, {"member": "R–PO(OH)₂ → RPO₃H* + ½ H₂", "rev-vdW-DF2": -2.46, "r²SCAN+rVV10": -2.81, "optB88-vdW": -2.85, "BEEF-vdW": -1.9}, {"member": "R–SH → RS* + ½ H₂", "rev-vdW-DF2": -2.15, "r²SCAN+rVV10": -2.47, "optB88-vdW": -2.33, "BEEF-vdW": -1.71}], "agreement": {"margin": 0.1, "all methods": {"on_each_member's_sign": {"agree": 3, "disagree": 0}, "on_each_pair's_order": {"agree": 3, "disagree": 0}}, "r²SCAN+rVV10 against rev-vdW-DF2": {"on_each_member's_sign": {"agree": 3, "disagree": 0}, "on_each_pair's_order": {"agree": 3, "disagree": 0}, "mean_difference": -0.323, "mean_absolute_difference_as_percent_of_the_mean_size": 15.6, "mean_absolute_difference_in_changes_between_members_as_percent_of_their_mean_size": 5.8}, "optB88-vdW against rev-vdW-DF2": {"on_each_member's_sign": {"agree": 3, "disagree": 0}, "on_each_pair's_order": {"agree": 3, "disagree": 0}, "mean_difference": -0.303, "mean_absolute_difference_as_percent_of_the_mean_size": 14.7, "mean_absolute_difference_in_changes_between_members_as_percent_of_their_mean_size": 24.4}, "BEEF-vdW against rev-vdW-DF2": {"on_each_member's_sign": {"agree": 3, "disagree": 0}, "on_each_pair's_order": {"agree": 3, "disagree": 0}, "mean_difference": 0.44, "mean_absolute_difference_as_percent_of_the_mean_size": 21.3, "mean_absolute_difference_in_changes_between_members_as_percent_of_their_mean_size": 27.9}}}, {"quantity": "the change of work function, in eV", "methods_and_checks": ["Plane-wave PAW DFT in VASP 6.6.1, at 0 K with no vibrations. rev-vdW-DF2 relaxed the structures, and r²SCAN+rVV10, optB88-vdW and BEEF-vdW are single points on those. These calculations missed our marks against measured monolayers, as their changes of work function are off by 69 to 87%, mostly too negative, and their energies are unchecked. A second, harder search of 55 random layers found a packing over 0.1 eV lower for 3 of them, by up to 0.3 eV (16%). It moved their changes of work function, which depend strongly on the packing, by about 0.14 eV (12%) on average, and by up to 1.6 eV."], "members": [{"member": "R–COOH → RCOO* + ½ H₂", "rev-vdW-DF2": -1.42, "r²SCAN+rVV10": -1.48, "optB88-vdW": -1.39, "BEEF-vdW": -1.26}, {"member": "R–PO(OH)₂ → RPO₃H* + ½ H₂", "rev-vdW-DF2": -1.35, "r²SCAN+rVV10": -1.41, "optB88-vdW": -1.33, "BEEF-vdW": -1.18}, {"member": "R–SH → RS* + ½ H₂", "rev-vdW-DF2": -1.33, "r²SCAN+rVV10": -1.37, "optB88-vdW": -1.31, "BEEF-vdW": -1.15}], "agreement": {"margin": 0.3, "all methods": {"on_each_member's_sign": {"agree": 3, "disagree": 0}, "on_each_pair's_order": {"agree": 0, "disagree": 0, "too_close_to_tell": 3}}, "r²SCAN+rVV10 against rev-vdW-DF2": {"on_each_member's_sign": {"agree": 3, "disagree": 0}, "on_each_pair's_order": {"agree": 0, "disagree": 0, "too_close_to_tell": 3}, "mean_difference": -0.0533, "mean_absolute_difference_as_percent_of_the_mean_size": 3.9, "mean_absolute_difference_in_changes_between_members_as_percent_of_their_mean_size": null}, "optB88-vdW against rev-vdW-DF2": {"on_each_member's_sign": {"agree": 3, "disagree": 0}, "on_each_pair's_order": {"agree": 0, "disagree": 0, "too_close_to_tell": 3}, "mean_difference": 0.0233, "mean_absolute_difference_as_percent_of_the_mean_size": 1.7, "mean_absolute_difference_in_changes_between_members_as_percent_of_their_mean_size": null}, "BEEF-vdW against rev-vdW-DF2": {"on_each_member's_sign": {"agree": 3, "disagree": 0}, "on_each_pair's_order": {"agree": 0, "disagree": 0, "too_close_to_tell": 3}, "mean_difference": 0.17, "mean_absolute_difference_as_percent_of_the_mean_size": 12.4, "mean_absolute_difference_in_changes_between_members_as_percent_of_their_mean_size": null}}}]}